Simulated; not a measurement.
{"formula": "Ra3HgGe2O8", "space_group": "P-3m1", "property": "Bader charges", "method": {"name": "r²SCAN, with Bader's analysis of the density", "program": "our DFT code", "known_error": "In our tests on over 100 crystals, our DFT code's and VASP's mean charges of an element differed by 0.01 e in the median, and by about 0.3 e at most, in perchlorates, where our DFT code's match a calculation with all the electrons."}, "notes": ["A Bader charge is not an oxidation state: in a salt it's usually smaller, and in an alloy it also counts how the atoms share the space.", "Our own script averages the atoms' charges, and gives any maximum of the density on a bond between two like atoms of a non-metal or metalloid to those atoms.", "The values leave out spin–orbit coupling.", "The remaining notes are on the crystal's structure and ground state.", "Nearly all the compounds of Ra from which the hull is built are copies of like elements' compounds, so a missing competing phase is likelier than usual.", "The gap in r²SCAN is typically 20 to 30% too narrow, by our tests."], "structure": {"cell": {"a": 5.968, "c": 7.722}, "sites": [["Ra", "1a", 0, 0, 0], ["Ra", "2d", "1/3", "2/3", 0.3371], ["Hg", "1b", 0, 0, 0.5], ["Ge", "2d", "1/3", "2/3", 0.7853], ["O", "2d", "1/3", "2/3", 0.0081], ["O", "6i", 0.1745, 0.8255, 0.6979]], "relaxed_in": "r²SCAN", "starting_structure": "a guess, made by putting other elements into a known structure and scaling its cell"}, "values": {"mean_charges_e": {"Ra": 1.65, "Hg": 1.13, "Ge": 2.37, "O": -1.35}, "mean_basin_volumes_Å3": {"Ra": 27.2, "Hg": 17.0, "Ge": 7.9, "O": 15.5}}, "ground_state": {"method": "r²SCAN", "program": "our DFT code", "energy_above_hull_meV_per_atom": 46, "magnetic_order": "none"}, "run_times": {"this_property": ["Our DFT code, r²SCAN single point with Bader charges (14 atoms, 240 k-points): 42 s on 4 vCPUs (Intel Xeon)."]}}